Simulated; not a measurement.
{"title": "Ordered monolayers of R–NH₂ (R = dodecyl) on bare Ti(0001)", "method": "Plane-wave PAW DFT in VASP 6.6.1, at 0 K with no vibrations. rev-vdW-DF2 relaxed the structures, and r²SCAN+rVV10, optB88-vdW and BEEF-vdW are single points on those. The three vdW-DFs use VASP's recommended PAW datasets at 500 eV, and r²SCAN+rVV10 harder ones at 600 eV. The single points have real-space projectors, a dipole correction and on a metal a finer mesh of k-points than the relaxations. Smearing is Gaussian, of 0.15 eV on a metal and otherwise 0.03, and energies are extrapolated to none. At each density, rigid molecules with extended chains were packed from random starts, the learned potential PET-MAD-S with D3 relaxed and varied the best of those, and DFT relaxed the lowest few. The free molecule is the lowest of up to four conformers, with its chain extended.", "known_errors": "This kind of calculation missed our marks against measured monolayers, each of which was compared at its measured density, or else at the one with the lowest energy per molecule. For 33 layers the change of work function was off by 0.5 to 0.6 eV (69 to 87%, by the functional), mostly too negative, which is about as poor as guessing one value. Only 8 of those were measured from a clean face, and there rev-vdW-DF2 was off by 0.4 eV (56%). The tilts of 22 were off by 23° (109%), mostly too large. The thicknesses of 13 were off by 18%, and the densities of 18 by 19%, both mostly too small. The energies are unchecked. A second, harder search of 55 random layers found a packing over 0.1 eV lower for 3 of them, by up to 0.3 eV (16%). It moved their changes of work function, which depend strongly on the packing, by about 0.14 eV (12%) on average, and by up to 1.6 eV. Finer k-points moved 16 layers' energies by at most 0.02 eV (0.3% on average). The layer is a perfect crystal with at most three molecules in its cell, on a flat face. So small a cell can space the heads unevenly, which overstates a layer's crowding. A real layer has disordered chains, domains and pinholes, and may rebuild the face, as thiolates do on Cu, Ag and Au by binding adatoms. The search started from the stated form of the head, with acidic protons free to move, so another form may be lower. No barrier to forming the layer, or to its falling apart, was calculated. The energies leave out the entropy that a gas loses on binding, and any solvent, so they don't by themselves say which density forms. ", "face": {"name": "bare Ti(0001)", "made": "The slab was cut from the bulk crystal, with 4 atomic layers. The lowest 2 are held at the bulk's places. It keeps the lattice constants of r²SCAN+rVV10, and was relaxed again in each layer's own cell.", "caveat": "This slab's lowest state is magnetic in r²SCAN+rVV10, and more weakly so in RPBE, which wasn't checked against a measurement. The values here are with no spin."}, "molecule": {"formula": "C₁₂H₂₇N", "smiles": "NCCCCCCCCCCCC", "R": "dodecyl"}, "equation": "R–NH₂ → RNH₂*", "notation": "* marks what is on the face, and a negative energy is downhill from the clean face and the gas. A tilt is from the face's normal, and the thickness runs from the clean face's highest atom to each molecule's highest, both other than H, and is averaged over the cell's molecules. The change of work function is that of the vacuum level over the face, against that under the slab.", "layers": [{"molecules_per_nm²": 5.39, "area_per_molecule_Å²": 18.6, "molecules_in_the_cell": 2, "k_points": "6×9", "energy_of_the_equation_per_molecule_eV": {"rev-vdW-DF2": -1.87, "r²SCAN+rVV10": -2.01, "optB88-vdW": -2.32, "BEEF-vdW": -1.3}, "energy_per_area_in_rev-vdW-DF2_eV_per_nm²": -10.1, "change_of_work_function_eV": {"rev-vdW-DF2": -2.92, "r²SCAN+rVV10": -3.2, "optB88-vdW": -2.91, "BEEF-vdW": -2.67}, "work_function_of_the_clean_slab_eV": {"rev-vdW-DF2": 4.56, "r²SCAN+rVV10": 4.62, "optB88-vdW": 4.58, "BEEF-vdW": 4.53}, "tilt_of_each_tail_degrees": [27, 24], "thickness_Å": 16.4, "gauche_bonds_within_the_cell's_tails": 0, "each_molecule's_bonds_to_the_face_Å": ["N–Ti 2.26", "N–Ti 2.28"], "packings_relaxed_with_the_potential": 80, "DFT's_other_packings_above_it_eV_per_molecule": [0.0, 0.04], "doubts": ["Some of these results are doubtful; see the notes after them."], "notes_on_the_results": {"doubts": ["A run with spin in rev-vdW-DF2, on the relaxations' k-points, kept 2.7 μB a cell, which the values leave out."]}}, {"molecules_per_nm²": 4.49, "area_per_molecule_Å²": 22.3, "molecules_in_the_cell": 1, "k_points": "9×9", "energy_of_the_equation_per_molecule_eV": {"rev-vdW-DF2": -2.03, "r²SCAN+rVV10": -2.16, "optB88-vdW": -2.45, "BEEF-vdW": -1.66}, "energy_per_area_in_rev-vdW-DF2_eV_per_nm²": -9.1, "change_of_work_function_eV": {"rev-vdW-DF2": -2.66, "r²SCAN+rVV10": -2.9, "optB88-vdW": -2.67, "BEEF-vdW": -2.61}, "work_function_of_the_clean_slab_eV": {"rev-vdW-DF2": 4.58, "r²SCAN+rVV10": 4.62, "optB88-vdW": 4.58, "BEEF-vdW": 4.54}, "tilt_of_each_tail_degrees": [38], "thickness_Å": 15.0, "gauche_bonds_within_the_cell's_tails": 0, "each_molecule's_bonds_to_the_face_Å": ["N–Ti 2.23"], "packings_relaxed_with_the_potential": 56, "DFT's_other_packings_above_it_eV_per_molecule": [0.0, 0.03], "doubts": ["Some of these results are doubtful; see the notes after them."], "notes_on_the_results": {"doubts": ["A run with spin in rev-vdW-DF2, on the relaxations' k-points, kept 2.3 μB a cell, which the values leave out."]}}, {"molecules_per_nm²": 3.85, "area_per_molecule_Å²": 26.0, "molecules_in_the_cell": 2, "k_points": "4×8", "energy_of_the_equation_per_molecule_eV": {"rev-vdW-DF2": -2.07, "r²SCAN+rVV10": -2.23, "optB88-vdW": -2.5, "BEEF-vdW": -1.62}, "energy_per_area_in_rev-vdW-DF2_eV_per_nm²": -8.0, "change_of_work_function_eV": {"rev-vdW-DF2": -2.42, "r²SCAN+rVV10": -2.62, "optB88-vdW": -2.42, "BEEF-vdW": -2.39}, "work_function_of_the_clean_slab_eV": {"rev-vdW-DF2": 4.59, "r²SCAN+rVV10": 4.62, "optB88-vdW": 4.58, "BEEF-vdW": 4.53}, "tilt_of_each_tail_degrees": [49, 49], "thickness_Å": 12.6, "gauche_bonds_within_the_cell's_tails": 0, "each_molecule's_bonds_to_the_face_Å": ["N–Ti 2.24", "N–Ti 2.22"], "packings_relaxed_with_the_potential": 80, "DFT's_other_packings_above_it_eV_per_molecule": [0.17], "doubts": ["Some of these results are doubtful; see the notes after them."], "notes_on_the_results": {"doubts": ["A run with spin in rev-vdW-DF2, on the relaxations' k-points, kept 4.1 μB a cell, which the values leave out."]}}], "between_the_densities": {"molecules_per_nm²_with_the_lowest_energy_per_molecule": {"rev-vdW-DF2": 3.85, "r²SCAN+rVV10": 3.85, "optB88-vdW": 3.85, "BEEF-vdW": 4.49}, "one_density_is_within_0.05_eV_of_the_lowest_in_every_method": true, "energy_of_each_added_molecule_eV": {"from 3.85 to 4.49 per nm²": {"rev-vdW-DF2": -1.8, "r²SCAN+rVV10": -1.7, "optB88-vdW": -2.1, "BEEF-vdW": -1.9}, "from 4.49 to 5.39 per nm²": {"rev-vdW-DF2": -1.1, "r²SCAN+rVV10": -1.2, "optB88-vdW": -1.7, "BEEF-vdW": 0.5}}, "note": "An added molecule's energy is a small difference between two layers, which magnifies their errors several times."}, "structure_of_one_layer": {"molecules_per_nm²": 4.49, "cell_Å": [[4.391, 2.535, 0.0], [-4.391, 2.535, 0.0], [0.0, 0.0, 42.0]], "atoms_Å": ["Ti 0.00 1.69 1.00 held", "Ti 1.46 0.85 3.31 held", "Ti 0.01 1.78 5.67", "Ti -2.93 3.37 7.74", "Ti 2.93 1.69 1.00 held", "Ti 0.00 3.38 3.31 held", "Ti -1.37 4.17 5.68", "Ti 0.02 3.35 8.22", "Ti -2.93 1.69 1.00 held", "Ti -1.46 0.85 3.31 held", "Ti 1.39 4.17 5.67", "Ti 2.94 3.38 7.74", "N -0.09 3.56 10.44", "C -0.12 2.47 11.43", "C -0.45 2.93 12.84", "C 0.57 3.89 13.46", "C 0.15 4.39 14.84", "C 1.15 5.35 15.48", "C 0.69 5.89 16.84", "C 1.68 6.85 17.49", "C 1.21 7.40 18.83", "C 2.20 8.36 19.48", "C 1.74 8.89 20.84", "C 2.75 9.85 21.48", "C 2.30 10.36 22.85", "H 0.68 4.22 10.61", "H -0.97 4.11 10.45", "H -0.86 1.73 11.07", "H 0.86 1.96 11.39", "H -1.45 3.42 12.83", "H -0.56 2.04 13.49", "H 1.55 3.38 13.53", "H 0.72 4.76 12.79", "H -0.84 4.89 14.76", "H -0.01 3.53 15.52", "H 1.33 6.20 14.80", "H 2.12 4.84 15.60", "H 0.50 5.04 17.52", "H -0.29 6.40 16.72", "H 2.65 6.34 17.62", "H 1.88 7.70 16.80", "H 1.01 6.55 19.52", "H 0.23 7.91 18.70", "H 3.18 7.84 19.61", "H 2.39 9.20 18.80", "H 1.55 8.04 21.53", "H 0.77 9.41 20.72", "H 3.72 9.33 21.58", "H 2.92 10.70 20.80", "H 2.16 9.53 23.56", "H 3.03 11.06 23.28", "H 1.33 10.89 22.78"]}, "run_times": ["rev-vdW-DF2 relaxation of a molecule in VASP, with the learned potential PET-MAD-S choosing the steps, 2 runs (40 atoms): 335 to 375 s each on 32 vCPUs (AMD EPYC).", "single points of a molecule in VASP, in rev-vdW-DF2, optB88-vdW, BEEF-vdW (40 atoms): 439 s on 32 vCPUs (AMD EPYC).", "single points of a molecule in VASP, in r²SCAN+rVV10 (40 atoms): 391 s on 32 vCPUs (AMD EPYC).", "search over packings with the learned potential PET-MAD-S and D3, 2 runs (100 to 108 atoms): 294 to 341 s each on 32 vCPUs (Intel Xeon).", "rev-vdW-DF2 relaxation in VASP, with the learned potential PET-MAD-S choosing the steps, 9 runs (52 to 108 atoms): 1,319 to 7,378 s each on 32 vCPUs (AMD EPYC, Intel Xeon).", "rev-vdW-DF2 relaxation in VASP, with the learned potential PET-MAD-S choosing the steps, 7 runs (12 to 28 atoms): 961 to 3,085 s each on 16 vCPUs (AMD EPYC, Intel Xeon).", "single points in VASP, in rev-vdW-DF2, optB88-vdW, BEEF-vdW, 3 runs (52 to 108 atoms): 2,027 to 5,129 s each on 32 vCPUs (AMD EPYC).", "single points in VASP, in r²SCAN+rVV10, 6 runs (12 to 108 atoms): 5,354 to 15,019 s each on 32 vCPUs (AMD EPYC).", "single points in VASP, in rev-vdW-DF2, with spin, 3 runs (52 to 108 atoms): 1,021 to 2,057 s each on 32 vCPUs (AMD EPYC).", "single points in VASP, in rev-vdW-DF2, optB88-vdW, BEEF-vdW, 3 runs (12 to 28 atoms): 2,627 to 6,093 s each on 16 vCPUs (AMD EPYC).", "search over packings with the learned potential PET-MAD-S and D3 (52 atoms): 278 s on 16 vCPUs (AMD EPYC)."]}